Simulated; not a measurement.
{"step": "Zn(C2H5)* → Zn* + C2H5*", "face": "Ru(0001)", "method": "r²SCAN+rVV10 single points in two plane-wave PAW programs, our DFT code and VASP 6.6.1 (at 600 eV, mostly on its GW or hard potentials, with real-space projectors and from a rough start in RPBE), on a saddle and the minima on its two sides, as rev-vdW-DF2 made them from a learned potential's path. They share the slab of 64 atoms, the k-mesh and the smearing. Both values are without spin, so that they can be compared. rev-vdW-DF2 found no moment at the saddle, though r²SCAN may have a lower, magnetic state. The minima needn't be the lowest states of the reactants and products, and a star marks what is adsorbed. This tests the programs, and says nothing of the functional's own error.", "bonded": {"before": "Zn to 3 Ru", "top": "Zn to 3 Ru", "after": "Zn to 3 Ru; C to 2 Ru; H to 1 Ru"}, "top_above_the_minimum_before_it_eV": {"our DFT code": 0.257, "VASP": 0.258, "difference": "0.001 eV, 0.4% of their mean size"}, "top_above_the_minimum_after_it_eV": {"our DFT code": 0.502, "VASP": 0.508, "difference": "0.006 eV, 1.2% of their mean size"}, "run_times": ["r²SCAN+rVV10 single point on a slab in our DFT code, with a search for lower electronic states, 3 runs (72 atoms): 176 to 302 s each on 16 vCPUs (AMD EPYC)."]}